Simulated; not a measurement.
{"formula": "MnPd7Au4", "space_group": "P-1", "property": "Bader charges", "method": {"name": "r²SCAN, with Bader's analysis of the density", "program": "our DFT code", "known_error": "In our tests on over 100 crystals, our DFT code's and VASP's mean charges of an element differed by 0.01 e in the median, and by about 0.3 e at most, in perchlorates, where our DFT code's match a calculation with all the electrons."}, "notes": ["Sites are numbered by element in the order of the structure's list, and are given only where an element's atoms differ by 0.05 e or more.", "A Bader charge is not an oxidation state: in a salt it's usually smaller, and in an alloy it also counts how the atoms share the space.", "Our own script averages the atoms' charges, and gives any maximum of the density on a bond between two like atoms of a non-metal or metalloid to those atoms.", "Electrons between the atoms, as in an electride, count as an atom's unless the density has a maximum there.", "The values leave out spin–orbit coupling.", "The remaining notes are on the crystal's structure and ground state.", "r²SCAN can give a metal moments that are too large, or that the real one lacks, and can choose the wrong order."], "values": {"mean_charges_e": {"Mn": 1.01, "Pd": -0.06, "Au": -0.14}, "charges_of_unlike_sites_e": {"Pd1": -0.09, "Pd2": -0.02, "Pd3": -0.03, "Pd4": -0.12, "Au1": -0.11, "Au2": -0.18}, "mean_basin_volumes_Å3": {"Mn": 11.0, "Pd": 15.6, "Au": 17.3}}, "structure": {"cell": {"a": 4.875, "b": 5.63, "c": 7.458, "alpha": 78.48, "beta": 71.12, "gamma": 89.84}, "sites": [["Mn", "1a", 0, 0, 0], ["Pd", "1c", 0, 0.5, 0], ["Pd", "2i", 0.1675, 0.9187, 0.3273], ["Pd", "2i", 0.3289, 0.3276, 0.673], ["Pd", "2i", 0.4999, 0.2463, 0.9996], ["Au", "2i", 0.1703, 0.4203, 0.3309], ["Au", "2i", 0.3302, 0.8332, 0.6697]], "relaxed_in": "r²SCAN", "starting_structure": "a guess, made by putting other elements into another crystal's structure, and relaxing or resizing it with learned potentials"}, "ground_state": {"method": "r²SCAN", "program": "our DFT code", "energy_above_hull_meV_per_atom": 6, "magnetic_order": "antiferromagnetic"}, "run_times": {"this_property": ["Our DFT code, r²SCAN single point with Bader charges (24 atoms, 270 k-points, spin-polarised): 3.6 min on 16 vCPUs (AMD EPYC)."]}}